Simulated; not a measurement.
{"formula": "CrRh4Ga3", "space_group": "R-3m", "property": "magnetic ground state among collinear orders", "method": {"name": "r²SCAN", "program": "dft", "known_error": "On metals of V to Ni other than oxides and halides in our tests, it told rightly whether a magnet has a net moment or is an antiferromagnet in 82 of 96, made strong magnets' net moments 14% too large on average, and gave moments to 13 of 22 that have no magnetic order. Its competing phases and elements may have used any of our builds. Put on one zero, their energies agreed within 0.13 meV per atom in nine of ten, but about one magnetic run in fifty ended in another state."}, "notes": ["The moments are spins alone, and a site's is that within a sphere whose radius is about 0.4 of its atom's shortest bond.", "Plain r²SCAN's moments in the antiferromagnetic metals that we tested were about right where the measured ones are large, but 1 to 2 μB too high where those are about 2 μB or less. Plain r²SCAN also gives moments, small or large, to many metals that have no magnetic order."], "caution": "Some of these results are doubtful; see the notes after them.", "structure": {"cell": {"a": 4.261, "c": 20.767}, "sites": [["Cr", "3a", 0, 0, 0], ["Rh", "6c", 0, 0, 0.1268], ["Rh", "6c", 0, 0, 0.3782], ["Ga", "3b", 0, 0, 0.5], ["Ga", "6c", 0, 0, 0.2543]], "relaxed_in": "r²SCAN", "starting_structure": "a guess, made by putting other elements into another crystal's structure, and relaxing or resizing it with learned potentials"}, "values": {"magnetic_order": "antiferromagnetic", "kind_of_order_is_decided_in_this_method": true, "net_moment_μB_per_formula_unit": 0.0, "site_moments_μB": {"Cr": [3.1, -3.1]}, "list_of_orders": [{"order": "the ground state's order (spins opposed in 2/3 of the Cr–Cr pairs at 4.26 Å, 1/3 at 7.34 Å and 2/3 at 7.38 Å)", "energy_meV_per_magnetic_atom": -26}, {"order": "spins opposed in none of the Cr–Cr pairs at 4.26 Å, all at 7.34 Å and none at 7.38 Å", "energy_meV_per_magnetic_atom": -9.6}, {"order": "spins opposed in 2/3 of the Cr–Cr pairs at 4.26 Å, 2/3 at 7.34 Å and 1/3 at 7.38 Å", "energy_meV_per_magnetic_atom": -6.7}, {"order": "parallel spins", "energy_meV_per_magnetic_atom": 0}]}, "ground_state": {"method": "r²SCAN", "program": "dft", "energy_above_hull_meV_per_atom": 0}, "notes_on_the_results": {"notes": ["By their coarse meshes of k-points, the list's energies can be several meV off.", "Spins are opposed in 2/3 of the Cr–Cr pairs at 4.26 Å. The spins form alternating (101) layers, 3.6 Å apart.", "This is the lowest state found from five collinear starts. The list's distances and energies, per Cr, are from rougher runs with fewer k-points, on the structure relaxed from parallel spins. With the two compared states relaxed and with the full k-points, this state lies 19.8 meV per Cr below parallel spins. The list leaves out further states, from +8.9 up.", "In its magnetic order, a distortion strains the crystal by up to 0.2%, which is averaged out in the structure that is given."]}}